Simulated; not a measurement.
{"series": "Diffusion of Mg in place of Al, with one Al vacancy, along grain boundaries of IrAl (CsCl type)", "what_changes": "the boundary", "about": "These values are gathered from the members' own records, and the series may have further members that aren't given here. A pair of members is compared in the methods that have both. The methods disagree on it if two put it in opposite orders, each by more than any stated margin, and it's otherwise too close to tell if one is within that margin. Signs are counted likewise. A percentage is null where the mean size is within the margin. Agreement between methods doesn't show that they're right.", "quantities": [{"quantity": "migration barrier in the easiest direction, in eV", "methods_and_checks": ["r²SCAN forms and saddles in the DFT code, from a learned potential's search, with the other methods as single points on those structures, scaled to their own lattices. They're at 0 K, with one defect in a small periodic cell. Each migration barrier counts from the lowest state in its own cell, so a boundary that binds the mover can have a higher one than the crystal and still carry more. A migration barrier leaves out the cost of forming the defect. Antisites weren't sought beside a guest, while one of the host's own defects stands for any small group that was found with that atom less or more. Too few measurements could be compared to pass or fail our migration barriers in conducting compounds. The mean error of r²SCAN was 1.56 eV for 3 loosely measured activation energies of guests in films of TiN (205% of their size, with all of ours too high). Such measurements disagree widely, and a film may have open gaps between its grains."], "members": [{"member": "Σ3 (112)[1-10] symmetric tilt boundary", "r²SCAN": 2.52, "PBEsol": 2.48, "RPBE": 2.28}, {"member": "Σ5 (310)[001] symmetric tilt boundary", "r²SCAN": 1.68, "PBEsol": 1.67, "RPBE": 1.56}, {"member": "Σ3 (111)[1-10] symmetric tilt boundary", "r²SCAN": 1.48, "PBEsol": 1.56}]}, {"quantity": "segregation energy of the lowest state, in eV (negative where it's bound)", "methods_and_checks": ["r²SCAN forms and saddles in the DFT code, from a learned potential's search, with the other methods as single points on those structures, scaled to their own lattices. They're at 0 K, with one defect in a small periodic cell. Each migration barrier counts from the lowest state in its own cell, so a boundary that binds the mover can have a higher one than the crystal and still carry more. A migration barrier leaves out the cost of forming the defect. Antisites weren't sought beside a guest, while one of the host's own defects stands for any small group that was found with that atom less or more. Too few measurements could be compared to pass or fail our migration barriers in conducting compounds. The mean error of r²SCAN was 1.56 eV for 3 loosely measured activation energies of guests in films of TiN (205% of their size, with all of ours too high). Such measurements disagree widely, and a film may have open gaps between its grains. The perfect crystal's energy, from which a segregation energy counts, is corrected to a cell of 432 sites, by r²SCAN's change there, in every method. "], "members": [{"member": "Σ3 (112)[1-10] symmetric tilt boundary", "r²SCAN": 0.47, "PBEsol": 0.43, "RPBE": 0.4}, {"member": "Σ5 (310)[001] symmetric tilt boundary"}, {"member": "Σ3 (111)[1-10] symmetric tilt boundary"}]}, {"quantity": "migration barrier in the easiest direction less the perfect crystal's, in eV", "methods_and_checks": ["r²SCAN forms and saddles in the DFT code, from a learned potential's search, with the other methods as single points on those structures, scaled to their own lattices. They're at 0 K, with one defect in a small periodic cell. Each migration barrier counts from the lowest state in its own cell, so a boundary that binds the mover can have a higher one than the crystal and still carry more. A migration barrier leaves out the cost of forming the defect. Antisites weren't sought beside a guest, while one of the host's own defects stands for any small group that was found with that atom less or more. Too few measurements could be compared to pass or fail our migration barriers in conducting compounds. The mean error of r²SCAN was 1.56 eV for 3 loosely measured activation energies of guests in films of TiN (205% of their size, with all of ours too high). Such measurements disagree widely, and a film may have open gaps between its grains."], "members": [{"member": "Σ3 (112)[1-10] symmetric tilt boundary", "r²SCAN": -0.37, "PBEsol": -0.3, "RPBE": -0.28}, {"member": "Σ5 (310)[001] symmetric tilt boundary", "r²SCAN": -1.2, "PBEsol": -1.11, "RPBE": -1.0}, {"member": "Σ3 (111)[1-10] symmetric tilt boundary"}]}, {"quantity": "activation energy of that mover's dilute flux in the easiest direction less the perfect crystal's, in eV (with the segregation energy counted)", "methods_and_checks": ["r²SCAN forms and saddles in the DFT code, from a learned potential's search, with the other methods as single points on those structures, scaled to their own lattices. They're at 0 K, with one defect in a small periodic cell. Each migration barrier counts from the lowest state in its own cell, so a boundary that binds the mover can have a higher one than the crystal and still carry more. A migration barrier leaves out the cost of forming the defect. Antisites weren't sought beside a guest, while one of the host's own defects stands for any small group that was found with that atom less or more. Too few measurements could be compared to pass or fail our migration barriers in conducting compounds. The mean error of r²SCAN was 1.56 eV for 3 loosely measured activation energies of guests in films of TiN (205% of their size, with all of ours too high). Such measurements disagree widely, and a film may have open gaps between its grains. The perfect crystal's energy, from which a segregation energy counts, is corrected to a cell of 432 sites, by r²SCAN's change there, in every method. "], "members": [{"member": "Σ3 (112)[1-10] symmetric tilt boundary", "r²SCAN": 0.11, "PBEsol": 0.12, "RPBE": 0.13}, {"member": "Σ5 (310)[001] symmetric tilt boundary"}, {"member": "Σ3 (111)[1-10] symmetric tilt boundary"}]}]}